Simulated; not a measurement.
{"formula": "TaIrPd2", "space_group": "Amm2", "property": "plasma frequency and Fermi velocity", "method": {"name": "r²SCAN", "program": "The DFT code and BoltzTraP2 26.3.1", "known_error": "In our tests on 28 metals, its plasma frequencies missed the measured ones by 13% in the median and were mostly too high, most of all in the magnets Fe and FeSn, at 1.7 and 2.6 times the measured."}, "notes": ["BoltzTraP2 interpolated the bands from 1904 irreducible k-points. The sums over the Fermi surface are at 300 K, without spin–orbit coupling. The plasma frequency is Drude's, unscreened. All electrons are taken to have one mean free path λ, which isn't calculated. Correlations that make electrons heavier are left out."], "structure": {"cell": {"a": 4.495, "b": 5.613, "c": 9.545}, "sites": [["Ta", "2a", 0, 0, 0], ["Ta", "2b", 0.5, 0, 0.3196], ["Pd", "2a", 0, 0, 0.4949], ["Pd", "2b", 0.5, 0, 0.825], ["Pd", "4d", 0, 0.2488, 0.7459], ["Ir", "4e", 0.5, 0.2463, 0.5742]], "relaxed_in": "r²SCAN", "starting_structure": "a guess, made by putting other elements into a structure that a learned potential had relaxed, and scaling its cell"}, "values": {"plasma_frequency_eV": 2.72, "rms_fermi_velocity_1e5_m_per_s": 3.54, "resistivity_times_mean_free_path_1e-16_ohm_m2": 29.1, "lowest_plasma_frequency_eV": 2.05, "highest_plasma_frequency_eV": 3.05, "resistivity_times_mean_free_path_along_best_axis_1e-16_ohm_m2": 24.4, "resistivity_times_mean_free_path_along_worst_axis_1e-16_ohm_m2": 43.9}, "ground_state": {"method": "r²SCAN", "program": "dft", "energy_above_hull_meV_per_atom": 50, "magnetic_order": "none"}, "notes_on_the_results": {"notes": ["The plasma frequency is 3.05 eV along c, 2.95 along b and 2.05 along a, with a root mean square of 2.72. On their own k-mesh, these sums have 0.34 states per eV and atom at the Fermi level.", "The resistivity times λ is 24.4 × 10⁻¹⁶ Ω m² along c, 25.4 along b and 43.9 along a, with a harmonic mean of 29.1."]}, "run_times": {"this_property": ["r²SCAN single point with band energies (8 atoms, 360 k-points, bands at 120 k-points): 30 s on 4 vCPUs (AMD EPYC).", "r²SCAN single point with band energies, 7 runs (8 atoms, 360 k-points): from 18 s (bands at 295 k-points) to 44 s (bands at 952 k-points) on 16 vCPUs (AMD EPYC), summing to 3.3 min.", "BoltzTraP2, band interpolation and Boltzmann transport, 4 runs (8 atoms, 6 bands): from 5 s (120 irreducible k-points) to 25 s (1,904 irreducible k-points) on 4 vCPUs (AMD EPYC), summing to 45 s.", "Together these used 58 vCPU-minutes."]}}